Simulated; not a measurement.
{"formula": "KLa(NH2)4", "space_group": "C2/c", "property": "band gap", "method": {"name": "HSE06, without phonons or spin–orbit coupling, but for the values that name the coupling", "program": "dft", "known_error": "In our tests on crystals other than halides to which it gave 4 to 6 eV, HSE06 missed 14 measured band gaps by 0.4 eV on average, nearly always too narrow, and 28 edges of absorption by as much, either way."}, "notes": ["Coordinates of k are in the reciprocal axes of the conventional cell."], "structure": {"cell": {"a": 7.446, "b": 17.065, "c": 6.257, "beta": 121.49}, "sites": [["K", "4e", 0, 0.193, 0.25], ["La", "4e", 0, 0.429, 0.25], ["N", "8f", 0.2219, 0.4509, 0.7213], ["N", "8f", 0.2245, 0.3277, 0.2149], ["H", "8f", 0.1245, 0.1631, 0.7401], ["H", "8f", 0.1322, 0.0241, 0.1953], ["H", "8f", 0.1576, 0.3018, 0.0425], ["H", "8f", 0.2253, 0.4164, 0.857]], "relaxed_in": "r²SCAN", "starting_structure": "a guess, made by putting other elements into another crystal's structure, and relaxing or resizing it with learned potentials"}, "values": {"band_gap_eV": 4.02, "gap_type": "indirect", "valence_top_at": "zone-boundary point k = (0, 1, 0)", "conduction_bottom_at": "Γ", "least_direct_gap_eV": 4.09, "least_direct_gap_at": "Γ", "band_gap_with_spin_orbit_eV": 4.02}, "ground_state": {"method": "r²SCAN", "program": "dft", "energy_above_hull_meV_per_atom": 0, "band_gap_eV": 3.12, "magnetic_order": "none"}, "notes_on_the_results": {"notes": ["Spin–orbit coupling doesn't change the gap in r²SCAN on this structure, and so is taken not to change HSE06's."]}, "run_times": {"this_property": ["HSE06 single point with band energies (28 atoms, 20 k-points, bands at 3 k-points): 18 s on 16 vCPUs (Intel Xeon).", "r²SCAN+SOC single point with band energies (28 atoms, 36 k-points, with a search for the band edges over many further k-points): 15 s on 16 vCPUs (Intel Xeon).", "Together these used 8.8 vCPU-minutes.", "Of these, the runs added for a study of the band edges with spin–orbit coupling (methods run: r²SCAN+SOC) used 4.0 vCPU-minutes.", "A calculation may also rest on runs that weren't added for it."]}}